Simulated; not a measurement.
{"material": "P2₁/c MoO₂(10-1) on R-3c LaAlO₃(0001)", "family": "metals on semiconductors and insulators", "design": {"substrate": "LaAlO3", "film": "MoO2", "fit": 1}, "method": "One abrupt interface between two stoichiometric slabs in vacuum, at 0 K, with the film strained to the substrate. Indices are on the axes of each space group's standard setting. Each crystal was relaxed beforehand in r²SCAN+rVV10 in VASP. The learned potential PET-MAD ranked its faces and endings, and with D3 chose the arrangement, and but for magnetic metals and some other magnets set the film's thinning and inner displacements and each slab's far face, which DFT holds as they are. r²SCAN+rVV10 in our DFT code (PAW, 480 eV, dipole correction) relaxed up to 6 Å on each side of the interface, and the same atoms of each slab alone, for up to three pairs of endings. The values are those of the pair with the highest work of separation less the cost of its two cuts, which is the potential's less what the bare slabs gain in DFT. Band edges are those of the unstrained bulk crystals in HSE06, plus any spin–orbit shift from r²SCAN in VASP, lined up by the atoms' potentials in each slab's middle, and followed to the interface along any field there.", "check_against_measurements": {"summary": "The barriers were compared with published measurements on 249 pairs, whatever face was measured and with a pair's two barriers related by its measured gap, and were 0.45 eV off for electrons and 0.53 for holes (root mean square), with the largest misses on wide gaps. Their differences between two substrates under one metal beat predicting none, though for electrons only narrowly without the gaps of over 5 eV, but those between two metals on one substrate didn't: they were 0.44 eV off against 0.38, though 70% of those measured at 0.2 eV or more had the right sign. The works were compared with those of 62 pairs, mostly from liquid drops on ceramics or glass and then raised by 28% (the median by which the solid metals' calculated surface energies exceed their liquids' measured surface tensions), and were 0.76 J/m² too high on average, most of all on nitrides, SiC and diamond, and their differences were worse than predicting none (1.04 against 0.54 J/m²). The dipole is unchecked. Where two metals' barriers were calculated to differ by 0.65 eV or more, the measured difference was typically a third of that, so a ranking of metals is the calculation's, and may not hold in real contacts. The 25 electron barriers that were calculated at 0.6 eV or less, with 1.5 eV or more for holes, were 0.5 eV too low on average. About a fifth of the library was added after this comparison: most of its magnets, ordered alloys and semimetals, every crystal of over 24 atoms, and those with Pr, Nd or a noble gas. Eleven electron barriers with those metals, seven of them Cr's, were then 0.77 eV off, or 0.43 without Cr on BN, which was 2.2 eV too low. Three more were stopped unfinished.", "properties": {"electron barrier": {"bar": "missed, with an error in a change of substrate of 0.63 eV, against a bar of 0.40 and 1.31 for predicting no change", "least_change_taken_as_resolved": "0.65 eV"}, "hole barrier": {"bar": "missed, with an error in a change of substrate of 0.80 eV, against a bar of 0.40 and 1.71 for predicting no change", "least_change_taken_as_resolved": "0.8 eV"}}, "failed": {"a barrier's change between two metals on one substrate": "an error of 0.44 eV, against a bar of 0.40 and 0.38 for predicting no change", "work of separation": "an error in a change of 1.04 J/m², against a bar of 0.45 and 0.54 for predicting no change"}}, "known_limit": "Against measurements of liquid metals on crystals with a gap, this method's works of separation did worse than predicting no change. They are those of ideal, clean faces, and can be many times the measured ones, above all on diamond, SiC and nitrides.", "warnings": ["MoO₂ is taken to have no magnetic order, and so has no spin here, whether or not r²SCAN would give it a moment.", "Nothing tests how far the two crystals would react in time, or whether this interface could be grown. Other faces, endings or oxygen contents can give very different values."], "caution": "Some of these results are doubtful; see the notes after them.", "substrate": {"formula": "LaAlO3", "space_group": "R-3c", "lattice_lengths_A": [5.35, 5.35, 13.066], "face": "(0001)", "cells_in_the_ending": 2, "outer_planes_before_relaxing": "LaO₃, Al₂ at 1.1 Å, La₂O₆ at 2.2 Å", "on_the_relaxed_bare_face": "each element's outermost atom lies at a depth of 0.0 Å for O, 0.2 Å for La and 1.4 Å for Al", "hse06_gap_eV": 5.24, "r2scan_rvv10_gap_without_spin_orbit_coupling_eV": 4.34, "spin_orbit_coupling_included": true, "bare_ionisation_energy_eV": 7.07, "bare_electron_affinity_eV": 1.82}, "film": {"formula": "MoO2", "space_group": "P2_1/c", "lattice_lengths_A": [5.534, 4.865, 5.636], "face": "(10-1)", "cells_in_the_ending": 1, "outer_planes_before_relaxing": "O₂, Mo₂ at 1.1 Å, O₂ at 2.2 Å, O₂ at 2.5 Å (the cut goes through a plane of O₃, and leaves it partly filled, with O₂)", "on_the_relaxed_bare_face": "each element's outermost atom lies at a depth of 0.0 Å for O and 1.3 Å for Mo", "note": "The lattice lengths are the unstrained crystal's, and the bare levels the strained film's.", "bare_work_function_eV": 6.25}, "fit": "2 cells of MoO₂(10-1) on 2 of LaAlO₃(0001), with [101] along [2-1-10], in 49.6 Å² and 150 atoms; the film is strained by −3.9% and −4.8% in the plane and +5.4% along its normal", "values": {"electron_barrier_eV": 2.45, "hole_barrier_eV": 2.8, "work_of_separation_J_per_m2": 2.67, "shortest_distance_across_A": 1.91, "interface_dipole_eV": 1.98}, "standard_errors": {}, "definitions": {"electron_barrier_eV": "The substrate's conduction edge less the Fermi level.", "hole_barrier_eV": "The Fermi level less the substrate's valence edge.", "work_of_separation_J_per_m2": "The energy to part the interface into two relaxed slabs, with the film still strained.", "shortest_distance_across_A": "The shortest distance between an atom of the substrate and one of the film.", "interface_dipole_eV": "How far joining raises the film's levels against the substrate's, from where a common vacuum level puts them."}, "search": ["the learned potential PET-MAD, with D3's dispersion, relaxed 32 placings, and has a work of separation of 2.30 J/m² for this one", "LaAlO₃(0001) is made neutral by a partly filled outer plane, and ends, before relaxing and in 2 cells of its face, in LaO₃, Al₂ at 1.1 Å, La₂O₆ at 2.2 Å", "MoO₂ ends, before relaxing and in one cell of its face, in O₂, Mo₂ at 1.1 Å, O₂ at 2.2 Å, O₂ at 2.5 Å (the cut goes through a plane of O₃, and leaves it partly filled, with O₂)"], "other_endings": [], "bonding": "shortest distance across 1.91 Å (Mo–O, the film's atom first); contacts within 1.17 times their covalent radii and 0.7 Å of both atoms' shortest: Mo–O 10.1 per nm² at 1.91–2.16 Å, O–Al 6.1 per nm² at 1.96–2.05 Å, O–La 12.1 per nm² at 2.57–2.78 Å", "structure": {"cell_A": [[-2.675, 4.633, 0.0], [-8.024, -4.633, 0.0], [0.0, 0.0, 46.08]], "symbols": "La O O O Al Al La O O O La O O O Al Al La O O O La O O O Al Al La O O O La O O O Al Al La O O O La O O O Al Al La O O O La O O O Al Al La O O O La O O O Al Al La O O O La O O O Al Al La O O O La O O O Al Al O O La O O O Mo Mo O O O O Mo Mo O O O O Mo Mo O O O O Mo Mo O O O O Mo Mo O O O O Mo Mo O O O O Mo Mo O O O O Mo Mo O O O O Mo Mo O O O O Mo Mo O O", "substrate_atoms": 90, "positions_from_the_learned_potential_A": [[-5.33, -2.93, 6.84], [-9.3, -0.27, 7.14], [-6.59, -0.94, 7.0], [-5.95, 2.6, 6.58], [-5.38, 3.04, 8.12], [-8.06, -1.29, 8.02], [-10.66, -0.0, 9.0], [-4.15, -2.18, 9.04], [-6.78, -2.53, 8.98], [-7.77, -0.01, 9.25], [-5.39, -0.01, 9.08], [-9.33, -2.22, 9.0], [-4.11, 2.17, 8.97], [-2.52, -0.04, 8.91], [-5.38, -3.07, 10.16], [-2.65, 1.53, 9.97], [-2.63, -1.51, 11.25], [-9.31, 0.68, 11.24], [-6.61, 1.01, 11.27], [-5.56, -1.49, 11.16], [-8.07, -1.58, 11.21], [-3.94, 0.64, 11.15], [-1.3, 0.87, 11.19], [-2.8, 3.09, 11.15], [-8.02, -4.63, 12.28], [-5.36, 0.02, 12.28], [-5.35, -3.09, 13.37], [-1.41, -0.64, 13.37], [-4.09, -0.9, 13.37], [-5.2, 1.54, 13.37], [-2.67, 1.54, 13.37], [-6.76, -0.64, 13.37], [-9.44, -0.9, 13.37], [-7.87, -3.09, 13.37], [-2.67, -1.54, 14.46], [-8.02, -1.54, 14.46], [-2.67, 4.63, 15.55], [-6.61, 2.19, 15.55], [-3.94, 2.45, 15.55], [-2.83, -0.0, 15.55], [-5.35, -0.0, 15.55], [-1.26, 2.19, 15.55], [-6.61, -2.19, 15.55], [-8.17, -0.0, 15.55], [-5.35, -3.09, 16.64], [-2.67, 1.54, 16.64], [-2.67, -1.54, 17.73], [-6.76, -3.73, 17.73], [-1.41, 0.64, 17.73], [-2.52, 3.09, 17.73], [-8.02, -1.54, 17.73], [-4.09, 0.9, 17.73], [-6.76, 0.64, 17.73], [-5.2, -1.54, 17.73], [-0.0, -0.0, 18.82], [-5.35, -0.0, 18.82], [-5.35, -3.09, 19.91], [-3.94, 3.73, 19.91], [-9.29, -0.64, 19.91], [-8.17, -3.09, 19.91], [-2.67, 1.54, 19.91], [-6.61, -0.9, 19.91], [-3.94, -0.64, 19.91], [-5.5, 1.54, 19.91], [-5.36, 3.06, 21.03], [-8.04, -1.55, 21.0], [-8.02, -4.62, 22.03], [-4.12, -2.25, 22.0], [-6.78, -2.42, 22.1], [-7.95, -0.03, 22.1], [-5.36, -0.03, 22.03], [-1.45, 2.4, 22.02], [-4.12, 2.08, 22.09], [-2.54, -0.08, 22.22], [-8.01, 1.55, 23.21], [-2.68, 1.56, 23.22], [-5.41, 3.04, 24.36], [-9.33, 0.7, 24.25], [-6.52, 0.87, 24.14], [-5.33, -1.47, 24.14], [-7.94, -1.48, 24.21], [-3.85, 0.73, 24.51], [-1.22, 1.13, 24.33], [-2.92, 3.2, 24.07], [-0.04, -0.01, 25.11], [-5.36, -0.03, 25.24], [-1.29, -0.48, 26.38], [-6.67, -0.79, 26.32], [-2.73, 1.39, 26.78], [-9.63, -0.92, 26.37], [-6.26, 1.3, 39.5], [-5.38, -1.36, 39.19], [-5.55, 0.21, 38.13], [-4.16, -2.28, 38.03], [-3.85, -0.46, 37.29], [-5.14, 1.87, 37.12], [-6.52, -0.45, 36.69], [-5.22, -2.86, 36.6], [-2.88, 0.21, 35.61], [-8.06, 0.01, 35.51], [-3.04, -1.55, 34.63], [-4.42, 0.68, 34.49], [-5.76, -1.6, 34.16], [-7.01, 0.71, 34.03], [-4.17, -2.11, 33.1], [-5.44, -0.05, 32.97], [-5.26, 1.76, 31.99], [-3.85, -0.58, 31.88], [-5.23, -2.87, 31.71], [-6.59, -0.64, 31.54], [-4.2, 2.44, 30.44], [-6.7, -2.37, 30.52], [-4.25, 0.71, 29.31], [-3.04, -1.7, 29.24], [-6.91, 0.71, 29.32], [-5.65, -1.67, 29.03], [-5.63, 0.02, 27.97], [-6.9, 2.07, 27.83], [-4.18, -0.84, 26.68], [-5.38, 1.48, 26.56], [-2.25, 3.61, 39.5], [-1.37, 0.95, 39.19], [-1.54, 2.53, 38.13], [-0.15, 0.04, 38.03], [-7.86, -2.77, 37.29], [-9.15, -0.45, 37.12], [-2.51, 1.86, 36.69], [-1.21, -0.54, 36.6], [-6.89, -2.11, 35.61], [-4.05, 2.33, 35.51], [-7.05, -3.87, 34.63], [-8.43, -1.64, 34.49], [-1.75, 0.71, 34.16], [-3.0, 3.03, 34.03], [-0.16, 0.2, 33.1], [-1.42, 2.26, 32.97], [-9.27, -0.57, 32.1], [-7.87, -2.87, 31.95], [-1.15, -0.57, 31.53], [-2.54, 1.7, 31.4], [-8.22, 0.15, 30.67], [-2.65, -0.06, 30.33], [-8.26, -1.54, 29.47], [-7.08, -4.01, 29.52], [-3.06, 3.04, 28.81], [-1.6, 0.6, 28.9], [-8.11, -0.99, 27.66], [-10.64, -0.03, 27.93], [-8.24, -2.85, 27.08], [-8.31, 1.01, 27.25]], "relaxed_positions_A": [[-5.33, -2.93, 6.84], [-9.3, -0.27, 7.14], [-6.59, -0.94, 7.0], [-5.95, 2.6, 6.58], [-5.38, 3.04, 8.12], [-8.06, -1.29, 8.02], [-10.66, -0.0, 9.0], [-4.15, -2.18, 9.04], [-6.78, -2.53, 8.98], [-7.77, -0.01, 9.25], [-5.39, -0.01, 9.08], [-9.33, -2.22, 9.0], [-4.11, 2.17, 8.97], [-2.52, -0.04, 8.91], [-5.38, -3.07, 10.16], [-2.65, 1.53, 9.97], [-2.63, -1.51, 11.25], [-9.31, 0.68, 11.24], [-6.61, 1.01, 11.27], [-5.56, -1.49, 11.16], [-8.07, -1.58, 11.21], [-3.94, 0.64, 11.15], [-1.3, 0.87, 11.19], [-2.8, 3.09, 11.15], [-8.02, -4.63, 12.28], [-5.36, 0.02, 12.28], [-5.35, -3.09, 13.37], [-1.41, -0.64, 13.37], [-4.09, -0.9, 13.37], [-5.2, 1.54, 13.37], [-2.67, 1.54, 13.37], [-6.76, -0.64, 13.37], [-9.44, -0.9, 13.37], [-7.87, -3.09, 13.37], [-2.67, -1.54, 14.46], [-8.02, -1.54, 14.46], [-2.67, 4.63, 15.55], [-6.61, 2.19, 15.55], [-3.94, 2.45, 15.55], [-2.83, 0.0, 15.55], [-5.35, 0.0, 15.55], [-1.26, 2.19, 15.55], [-6.61, -2.19, 15.55], [-8.17, 0.0, 15.55], [-5.35, -3.09, 16.64], [-2.67, 1.54, 16.64], [-2.67, -1.54, 17.73], [-6.76, -3.73, 17.73], [-1.41, 0.64, 17.73], [-2.52, 3.09, 17.73], [-8.02, -1.54, 17.73], [-4.09, 0.9, 17.73], [-6.76, 0.64, 17.73], [-5.2, -1.54, 17.73], [0.0, 0.0, 18.82], [-5.35, 0.0, 18.82], [-5.35, -3.09, 19.91], [-3.94, 3.73, 19.91], [-9.29, -0.64, 19.91], [-8.17, -3.09, 19.91], [-2.67, 1.54, 19.91], [-6.61, -0.9, 19.91], [-3.94, -0.64, 19.91], [-5.5, 1.54, 19.91], [-5.36, 3.08, 21.01], [-8.03, -1.55, 21.01], [-8.01, -4.62, 22.06], [-4.11, -2.22, 22.05], [-6.78, -2.43, 22.11], [-7.91, -0.01, 22.09], [-5.37, -0.02, 22.05], [-1.44, 2.43, 22.05], [-4.11, 2.18, 22.13], [-2.57, -0.02, 22.13], [-8.02, 1.54, 23.23], [-2.67, 1.55, 23.18], [-5.38, 3.08, 24.29], [-9.32, 0.63, 24.21], [-6.54, 0.87, 24.17], [-5.4, -1.49, 24.2], [-7.97, -1.55, 24.31], [-3.89, 0.71, 24.41], [-1.25, 0.92, 24.23], [-2.77, 3.08, 24.26], [-0.0, 0.01, 25.2], [-5.36, -0.02, 25.23], [-1.37, -0.71, 26.35], [-6.75, -0.66, 26.43], [-2.72, 1.58, 26.52], [-9.51, -0.85, 26.53], [-6.32, 1.47, 39.43], [-5.44, -1.19, 39.12], [-5.61, 0.38, 38.06], [-4.23, -2.1, 37.95], [-3.91, -0.29, 37.21], [-5.2, 2.04, 37.05], [-6.58, -0.28, 36.61], [-5.28, -2.69, 36.52], [-2.94, 0.38, 35.54], [-8.12, 0.18, 35.44], [-3.1, -1.38, 34.56], [-4.48, 0.85, 34.42], [-5.82, -1.43, 34.08], [-7.07, 0.88, 33.95], [-4.23, -1.94, 33.03], [-5.5, 0.12, 32.9], [-5.34, 1.92, 31.93], [-3.9, -0.41, 31.82], [-5.3, -2.71, 31.62], [-6.67, -0.49, 31.47], [-4.22, 2.62, 30.42], [-6.74, -2.21, 30.38], [-4.3, 0.89, 29.32], [-3.0, -1.47, 29.14], [-6.93, 0.88, 29.23], [-5.55, -1.51, 28.98], [-5.56, 0.16, 27.97], [-6.74, 2.29, 27.8], [-4.14, -0.64, 26.65], [-5.36, 1.57, 26.52], [-2.31, 3.78, 39.43], [-1.43, 1.13, 39.12], [-1.6, 2.7, 38.06], [-0.21, 0.21, 37.95], [-7.92, -2.6, 37.21], [-9.21, -0.28, 37.05], [-2.57, 2.04, 36.61], [-1.27, -0.37, 36.52], [-6.95, -1.94, 35.54], [-4.11, 2.5, 35.44], [-7.12, -3.7, 34.56], [-8.49, -1.47, 34.42], [-1.81, 0.88, 34.08], [-3.06, 3.2, 33.95], [-0.22, 0.38, 33.03], [-1.48, 2.43, 32.9], [-9.36, -0.4, 32.0], [-7.94, -2.72, 31.81], [-1.21, -0.39, 31.5], [-2.61, 1.86, 31.38], [-8.3, 0.29, 30.58], [-2.71, 0.11, 30.32], [-8.23, -1.29, 29.3], [-7.0, -3.82, 29.19], [-3.06, 3.13, 28.8], [-1.65, 0.8, 28.82], [-8.05, -0.0, 27.67], [-10.94, 0.07, 27.86], [-8.18, -3.2, 26.54], [-8.29, 1.63, 26.81]], "largest_force_eV_per_A": 0.074}, "notes_on_the_results": {"warnings": ["LaAlO₃'s bare levels, and so the dipole, are those of its partly filled plane, and may be far from a real surface's. So may the line-up, where the crystals hardly bond.", "The joined cell has rearranged, moving an atom of O in LaAlO₃ by 2.7 Å and an atom of Mo in MoO₂ by 2.5 Å, and another search could end elsewhere.", "The crystals have begun to react or mix, and the values include that. These atoms have lost at least half of their shortest bonds to their own crystal, and are bonded to the other: 1 O of MoO₂ (from Mo to Al)."]}, "run_times": ["structure search with the learned potential PET-MAD and D3 (150 atoms): 407 s on 16 vCPUs (Intel Xeon).", "r²SCAN+rVV10 potentials and edges of a bulk crystal in our DFT code (10 atoms): 9 s on 16 vCPUs (Intel Xeon).", "HSE06 band edges of a bulk crystal in our DFT code (10 atoms): 6 s on 16 vCPUs (AMD EPYC).", "r²SCAN+rVV10 relaxation of a slab in our DFT code, 3 runs (60 to 150 atoms): 105 to 837 s each on 16 vCPUs (AMD EPYC, Intel Xeon).", "r²SCAN+rVV10 single point of a slab in our DFT code, 3 runs (60 to 150 atoms): 33 to 438 s each on 16 vCPUs (AMD EPYC, Intel Xeon)."]}